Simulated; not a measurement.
{"formula": "Nb12PdIn3", "space_group": "Pmmm", "property": "orbital make-up of the electronic states", "method": {"name": "r²SCAN, with Löwdin's projections of the states", "program": "our DFT code", "known_error": "In our tests on 61 crystals, our DFT code and VASP agreed within 0.05 eV on a centre and 1 point on a share nine times in ten, but another choice of orbitals often changes a share by 10 to 60% of itself, and typically moves a centre by 0.1 eV, or by 0.3 for an early metal's d and 0.7 for a metal's p."}, "notes": ["Our DFT code projects the states on free atoms' orbitals, made orthogonal by Löwdin's method, and our own script averages over energy, so counts and shares are approximate.", "A shell's centre is the mean energy of the middle 80% of its filled states, over all its element's atoms, and its marks are the means around their 10% and 90% points. Its count includes its share of the bonds, so a formally empty shell has one too.", "Energies are from the Fermi level, and states are counted down to −12 eV, or −17 for Nb 4d, In 5s and In 5p. A shell may have gaps between its marks, so its centre is a mean and needn't be a level. Weight in a distant band can pull a mark far out, and the centre too.", "Densities of states are of both spins, and are converged to about 5%, except beside narrow peaks and in dips. Those at the Fermi level are averaged over about 0.1 eV, so beside a steep edge they take in its tail.", "The rest of the states lies in shells that aren't named, such as most elements' outer s, or in no orbital, as between the atoms. Most metals' empty p shells aren't projected on, so their neighbours' counts and shares take in part of that weight.", "These states are calculated without spin–orbit coupling, which would split In 5p."], "structure": {"cell": {"a": 5.254, "b": 5.268, "c": 10.597}, "sites": [["Nb", "2m", 0, 0.257, 0], ["Nb", "2n", 0, 0.244, 0.5], ["Nb", "2s", 0.5, 0, 0.1167], ["Nb", "2s", 0.5, 0, 0.37], ["Nb", "4x", 0.2539, 0.5, 0.2442], ["Pd", "1f", 0.5, 0.5, 0], ["In", "1h", 0.5, 0.5, 0.5], ["In", "2q", 0, 0, 0.2501]], "relaxed_in": "r²SCAN", "starting_structure": "a guess, made by putting other elements into a known structure and scaling its cell"}, "values": {"filled_shells": {"Nb 4d": {"electrons_per_atom": 4.2, "centre_eV": -1.86, "lower_mark_eV": -4.1, "upper_mark_eV": -0.3}, "Pd 4d": {"electrons_per_atom": 9.0, "centre_eV": -4.04, "lower_mark_eV": -4.6, "upper_mark_eV": -2.2}, "In 5s": {"electrons_per_atom": 1.0, "centre_eV": -6.57, "lower_mark_eV": -7.5, "upper_mark_eV": -3.4}, "In 5p": {"electrons_per_atom": 2.3, "centre_eV": -2.67, "lower_mark_eV": -4.4, "upper_mark_eV": -0.9}}, "states_at_the_fermi_level_per_eV_per_atom": 1.26, "mean_states_per_eV_per_atom_in_ranges_from_the_fermi_level": {"−1.5 to 0 eV": 0.98, "−0.3 to 0 eV": 1.11, "0 to 0.3 eV": 1.23, "0 to 1.5 eV": 0.69}, "shares_at_the_fermi_level_percent": {"Nb 4d": 84, "In 5p": 5, "Pd 4d": 3, "In 5s": 1, "the rest": 8}, "states_at_the_fermi_level_per_eV_per_atom_of_its_element": {"Nb 4d": 1.42, "Pd 4d": 0.57, "In 5s": 0.035, "In 5p": 0.32}}, "ground_state": {"method": "r²SCAN", "program": "our DFT code", "energy_above_hull_meV_per_atom": 46, "magnetic_order": "none"}, "notes_on_the_results": {"notes": ["Within 1.5 eV of the Fermi level the density of states, per eV and atom and averaged over about 0.1 eV, is highest (1.32) at −0.35 eV. It stays above half of that from −0.58 to +0.58 eV. Within 1.5 eV of the Fermi level it is lowest (0.40) at −0.70 eV."]}, "run_times": {"this_property": ["Our DFT code, r²SCAN single point with density of states (16 atoms, 196 k-points, 1,183-point k-mesh for the density of states): 80 s on 16 vCPUs (Intel Xeon)."]}}